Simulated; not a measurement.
{"material": "I4₁/amd YSi₂(101) on Pnma BaCu₂Se₂(001)", "family": "metals on semiconductors and insulators", "design": {"substrate": "BaCu2Se2", "film": "YSi2", "fit": 1}, "method": "One abrupt interface between two stoichiometric slabs in vacuum, at 0 K, with the film strained to the substrate. Indices are on the axes of each space group's standard setting. Each crystal was relaxed beforehand in r²SCAN+rVV10 in VASP. The learned potential PET-MAD ranked its faces and endings, and with D3 chose the arrangement, and but for magnetic metals and some other magnets set the film's thinning and inner displacements and each slab's far face, which DFT holds as they are. r²SCAN+rVV10 in our DFT code (PAW, 480 eV, dipole correction) relaxed up to 6 Å on each side of the interface, and the same atoms of each slab alone, for up to three pairs of endings. The values are those of the pair with the highest work of separation less the cost of its two cuts, which is the potential's less what the bare slabs gain in DFT. Band edges are those of the unstrained bulk crystals in HSE06, plus any spin–orbit shift from r²SCAN in VASP, lined up by the atoms' potentials in each slab's middle, and followed to the interface along any field there.", "check_against_measurements": {"summary": "The barriers were compared with published measurements on 249 pairs, whatever face was measured and with a pair's two barriers related by its measured gap, and were 0.45 eV off for electrons and 0.53 for holes (root mean square), with the largest misses on wide gaps. Their differences between two substrates under one metal beat predicting none, though for electrons only narrowly without the gaps of over 5 eV, but those between two metals on one substrate didn't: they were 0.44 eV off against 0.38, though 70% of those measured at 0.2 eV or more had the right sign. The works were compared with those of 62 pairs, mostly from liquid drops on ceramics or glass and then raised by 28% (the median by which the solid metals' calculated surface energies exceed their liquids' measured surface tensions), and were 0.76 J/m² too high on average, most of all on nitrides, SiC and diamond, and their differences were worse than predicting none (1.04 against 0.54 J/m²). The dipole is unchecked. Where two metals' barriers were calculated to differ by 0.65 eV or more, the measured difference was typically a third of that, so a ranking of metals is the calculation's, and may not hold in real contacts. The 25 electron barriers that were calculated at 0.6 eV or less, with 1.5 eV or more for holes, were 0.5 eV too low on average. About a fifth of the library was added after this comparison: most of its magnets, ordered alloys and semimetals, every crystal of over 24 atoms, and those with Pr, Nd or a noble gas. Eleven electron barriers with those metals, seven of them Cr's, were then 0.77 eV off, or 0.43 without Cr on BN, which was 2.2 eV too low. Three more were stopped unfinished.", "properties": {"electron barrier": {"bar": "missed, with an error in a change of substrate of 0.63 eV, against a bar of 0.40 and 1.31 for predicting no change", "least_change_taken_as_resolved": "0.65 eV"}, "hole barrier": {"bar": "missed, with an error in a change of substrate of 0.80 eV, against a bar of 0.40 and 1.71 for predicting no change", "least_change_taken_as_resolved": "0.8 eV"}}, "failed": {"a barrier's change between two metals on one substrate": "an error of 0.44 eV, against a bar of 0.40 and 0.38 for predicting no change", "work of separation": "an error in a change of 1.04 J/m², against a bar of 0.45 and 0.54 for predicting no change"}}, "known_limit": "Against measurements of liquid metals on crystals with a gap, this method's works of separation did worse than predicting no change. They are those of ideal, clean faces, and can be many times the measured ones, above all on diamond, SiC and nitrides.", "warnings": ["Nothing tests how far the two crystals would react in time, or whether this interface could be grown. Other faces, endings or oxygen contents can give very different values."], "caution": "Some of these results are doubtful; see the notes after them.", "substrate": {"formula": "BaCu2Se2", "space_group": "Pnma", "lattice_lengths_A": [9.511, 4.175, 10.752], "face": "(001)", "cells_in_the_ending": 1, "outer_planes_before_relaxing": "Cu, CuSe at 0.8 Å, CuSe at 1.6 Å, Cu at 2.4 Å", "on_the_relaxed_bare_face": "each element's outermost atom lies at a depth of 0.0 Å for Se, 1.0 Å for Cu and 3.5 Å for Ba", "hse06_gap_eV": 1.69, "r2scan_rvv10_gap_without_spin_orbit_coupling_eV": 1.0, "spin_orbit_coupling_included": true, "bare_ionisation_energy_eV": 5.66, "bare_electron_affinity_eV": 3.97}, "film": {"formula": "YSi2", "space_group": "I4_1/amd", "lattice_lengths_A": [3.953, 3.953, 14.593], "face": "(101)", "cells_in_the_ending": 1, "outer_planes_before_relaxing": "Si, Y at 0.6 Å, Y at 1.6 Å, Si at 2.2 Å", "on_the_relaxed_bare_face": "each element's outermost atom lies at a depth of 0.0 Å for Si and 0.7 Å for Y", "note": "The lattice lengths are the unstrained crystal's, and the bare levels the strained film's.", "bare_work_function_eV": 3.61}, "fit": "4 cells of YSi₂(101) on 3 of BaCu₂Se₂(001), with [13-1] along [100], in 119.1 Å² and 246 atoms; the film is strained by +0.9% and −1.2% in the plane and +0.4% along its normal", "values": {"electron_barrier_eV": 1.06, "hole_barrier_eV": 0.63, "work_of_separation_J_per_m2": 1.72, "shortest_distance_across_A": 2.3, "interface_dipole_eV": -1.42}, "standard_errors": {}, "definitions": {"electron_barrier_eV": "The substrate's conduction edge less the Fermi level.", "hole_barrier_eV": "The Fermi level less the substrate's valence edge.", "work_of_separation_J_per_m2": "The energy to part the interface into two relaxed slabs, with the film still strained.", "shortest_distance_across_A": "The shortest distance between an atom of the substrate and one of the film.", "interface_dipole_eV": "How far joining raises the film's levels against the substrate's, from where a common vacuum level puts them."}, "search": ["the learned potential PET-MAD, with D3's dispersion, relaxed 126 placings of 9 pairs of endings, and has a work of separation of 1.81 J/m² for this one", "BaCu₂Se₂ ends, before relaxing and in one cell of its face, in Cu, CuSe at 0.8 Å, CuSe at 1.6 Å, Cu at 2.4 Å", "YSi₂ ends, before relaxing and in one cell of its face, in Si, Y at 0.6 Å, Y at 1.6 Å, Si at 2.2 Å"], "other_endings": ["in the same DFT with YSi₂ ending in Y, Si at 0.6 Å, Si at 1.3 Å, Si at 1.6 Å, which ranks 0.26 J/m² behind: electron barrier 1.05 eV, hole barrier 0.64 eV, dipole −2.16 eV and work of separation 1.54 J/m², with a bare work function of 2.87 eV for YSi₂ and Si–Cu nearest across (its joined cell's furthest atom, of Cu, moved 2.30 Å; less sure, for a rearranged joined cell and a rearranged bare slab)", "in the same DFT with BaCu₂Se₂ ending in CuSe, Cu at 0.8 Å, BaSe at 1.4 Å, which ranks 0.37 J/m² behind: electron barrier 0.82 eV, hole barrier 0.87 eV, dipole −0.44 eV and work of separation 1.32 J/m², with a bare ionisation energy of 4.92 eV for BaCu₂Se₂ and Si–Cu nearest across (its joined cell's furthest atom, of Cu, moved 2.13 Å; less sure, for a rearranged joined cell and a rearranged bare slab)"], "bonding": "shortest distance across 2.30 Å (Si–Cu, the film's atom first); contacts within 1.17 times their covalent radii and 0.7 Å of both atoms' shortest: Si–Cu 8.4 per nm² at 2.30–2.41 Å, Y–Se 4.2 per nm² at 2.70–3.16 Å, Y–Cu 10.1 per nm² at 2.75–3.56 Å", "structure": {"cell_A": [[0.0, 9.511, 0.0], [-12.526, 0.0, 0.0], [0.0, 0.0, 56.0]], "symbols": "Se Ba Ba Se Cu Cu Se Se Cu Cu Se Ba Ba Se Cu Cu Se Se Cu Cu Se Ba Ba Se Cu Cu Se Se Cu Cu Se Ba Ba Se Cu Cu Se Se Cu Cu Se Ba Ba Se Cu Cu Se Se Cu Cu Se Ba Ba Se Cu Cu Se Se Cu Cu Se Ba Ba Se Cu Cu Se Se Cu Cu Se Ba Ba Se Cu Cu Se Se Cu Cu Se Ba Ba Se Cu Cu Se Se Cu Cu Se Ba Ba Se Cu Cu Se Se Cu Cu Se Ba Ba Se Cu Cu Se Se Cu Cu Se Ba Ba Se Cu Cu Se Se Cu Cu Se Ba Ba Se Cu Cu Se Se Cu Cu Se Ba Ba Se Cu Cu Se Se Cu Cu Se Ba Ba Se Cu Cu Se Se Cu Cu Si Si Si Y Y Si Si Si Si Y Y Si Si Si Si Y Y Si Si Si Si Y Y Si Si Si Si Y Y Si Si Si Si Y Y Si Si Si Si Y Y Si Si Si Si Y Y Si Si Si Si Y Y Si Si Si Si Y Y Si Si Si Si Y Y Si Si Si Si Y Y Si Si Si Si Y Y Si Si Si Si Y Y Si Si Si Si Y Y Si Si Si Si Y Y Si", "substrate_atoms": 150, "positions_from_the_learned_potential_A": [[-5.22, 9.41, 7.22], [-7.31, 2.26, 7.44], [-7.31, 7.34, 8.71], [-5.22, 4.64, 8.8], [-5.22, 0.48, 9.55], [-7.31, 4.06, 10.21], [-7.31, 1.54, 10.37], [-5.22, 7.98, 11.11], [-5.22, 5.47, 11.15], [-7.3, 8.92, 11.95], [-7.31, 4.96, 12.53], [-5.22, 2.3, 12.61], [-5.22, 7.05, 14.18], [-7.31, 0.21, 14.26], [-7.31, 4.23, 14.88], [-5.22, 0.74, 15.62], [-5.22, 3.24, 15.66], [-7.31, 6.27, 16.5], [-7.31, 8.77, 16.55], [-5.22, 5.28, 17.28], [-5.22, 9.3, 17.9], [-7.31, 2.46, 17.99], [-7.31, 7.21, 19.55], [-5.22, 4.55, 19.64], [-5.22, 0.52, 20.26], [-7.31, 4.02, 20.99], [-7.31, 1.51, 21.04], [-5.22, 8.0, 21.88], [-5.22, 5.49, 21.92], [-7.31, 8.99, 22.66], [-7.31, 4.96, 23.28], [-5.22, 2.3, 23.36], [-5.22, 7.05, 24.93], [-7.31, 0.21, 25.01], [-7.31, 4.23, 25.64], [-5.22, 0.74, 26.37], [-5.22, 3.24, 26.41], [-7.31, 6.27, 27.25], [-7.31, 8.77, 27.3], [-5.22, 5.28, 28.03], [-5.17, 9.34, 28.64], [-7.33, 2.59, 28.79], [-7.18, 7.13, 30.23], [-5.13, 4.55, 30.46], [-4.94, 0.74, 30.85], [-8.04, 2.55, 33.2], [-7.17, 1.07, 31.54], [-5.64, 7.5, 33.25], [-4.87, 4.96, 32.94], [-8.09, 8.91, 32.9], [-1.05, 9.41, 7.22], [-3.13, 2.26, 7.44], [-3.13, 7.34, 8.71], [-1.04, 4.64, 8.8], [-1.04, 0.48, 9.55], [-3.13, 4.06, 10.21], [-3.13, 1.54, 10.37], [-1.04, 7.98, 11.11], [-1.04, 5.47, 11.15], [-3.13, 8.92, 11.95], [-3.13, 4.96, 12.53], [-1.04, 2.3, 12.61], [-1.04, 7.05, 14.18], [-3.13, 0.21, 14.26], [-3.13, 4.23, 14.88], [-1.04, 0.74, 15.62], [-1.04, 3.24, 15.66], [-3.13, 6.27, 16.5], [-3.13, 8.77, 16.55], [-1.04, 5.28, 17.28], [-1.04, 9.3, 17.9], [-3.13, 2.46, 17.99], [-3.13, 7.21, 19.55], [-1.04, 4.55, 19.64], [-1.04, 0.52, 20.26], [-3.13, 4.02, 20.99], [-3.13, 1.51, 21.04], [-1.04, 8.0, 21.88], [-1.04, 5.49, 21.92], [-3.13, 8.99, 22.66], [-3.13, 4.96, 23.28], [-1.04, 2.3, 23.36], [-1.04, 7.05, 24.93], [-3.13, 0.21, 25.01], [-3.13, 4.23, 25.64], [-1.04, 0.74, 26.37], [-1.04, 3.24, 26.41], [-3.13, 6.27, 27.25], [-3.13, 8.77, 27.3], [-1.04, 5.28, 28.03], [-1.1, 9.36, 28.67], [-3.11, 2.55, 28.75], [-3.27, 7.14, 30.21], [-0.99, 4.67, 30.43], [-1.05, 0.56, 31.03], [-2.8, 4.15, 31.95], [-3.06, 1.66, 31.93], [-1.67, 8.23, 32.57], [-0.87, 5.89, 32.72], [-3.9, 9.14, 33.03], [-9.4, 9.41, 7.22], [-11.48, 2.26, 7.44], [-11.49, 7.34, 8.71], [-9.39, 4.64, 8.8], [-9.39, 0.48, 9.55], [-11.48, 4.06, 10.21], [-11.48, 1.54, 10.37], [-9.39, 7.98, 11.11], [-9.39, 5.47, 11.15], [-11.48, 8.92, 11.95], [-11.48, 4.96, 12.53], [-9.39, 2.3, 12.61], [-9.39, 7.05, 14.18], [-11.48, 0.21, 14.26], [-11.48, 4.23, 14.88], [-9.39, 0.74, 15.62], [-9.39, 3.24, 15.66], [-11.48, 6.27, 16.5], [-11.48, 8.77, 16.55], [-9.39, 5.28, 17.28], [-9.39, 9.3, 17.9], [-11.48, 2.46, 17.99], [-11.48, 7.21, 19.55], [-9.39, 4.55, 19.64], [-9.39, 0.52, 20.26], [-11.48, 4.02, 20.99], [-11.48, 1.51, 21.04], [-9.39, 8.0, 21.88], [-9.39, 5.49, 21.92], [-11.48, 8.99, 22.66], [-11.48, 4.96, 23.28], [-9.39, 2.3, 23.36], [-9.39, 7.05, 24.93], [-11.48, 0.21, 25.01], [-11.48, 4.23, 25.64], [-9.39, 0.74, 26.37], [-9.39, 3.24, 26.41], [-11.48, 6.27, 27.25], [-11.48, 8.77, 27.3], [-9.39, 5.28, 28.03], [-9.41, 9.34, 28.67], [-11.49, 2.46, 28.75], [-11.58, 7.31, 30.25], [-9.49, 4.38, 30.35], [-9.51, 0.72, 31.01], [-11.54, 4.13, 31.82], [-11.57, 1.47, 31.93], [-9.34, 7.0, 32.34], [-9.5, 4.58, 33.1], [-10.67, 9.11, 33.22], [-6.98, 1.24, 48.78], [-9.28, 1.01, 48.42], [-4.46, 7.59, 47.91], [-7.42, 8.16, 47.25], [-8.07, 2.64, 46.19], [-4.76, 7.97, 45.62], [-6.2, 0.26, 44.99], [-8.52, 0.06, 44.67], [-3.68, 6.62, 44.01], [-6.72, 7.27, 43.38], [-7.34, 1.72, 42.42], [-4.13, 7.13, 41.78], [-5.55, 8.95, 41.16], [-7.87, 8.74, 40.82], [-9.3, 1.05, 40.19], [-6.05, 6.51, 39.57], [-6.68, 0.96, 38.63], [-9.8, 1.58, 38.01], [-4.79, 8.17, 37.28], [-7.13, 7.98, 37.06], [-8.63, 0.22, 36.55], [-5.37, 5.77, 35.71], [-6.21, 0.35, 34.8], [-9.13, 0.83, 34.41], [-10.12, 8.37, 48.78], [-12.41, 8.14, 48.42], [-7.59, 5.21, 47.91], [-10.55, 5.78, 47.25], [-11.2, 0.26, 46.19], [-7.89, 5.59, 45.62], [-9.33, 7.39, 44.99], [-11.65, 7.19, 44.67], [-6.82, 4.24, 44.01], [-9.86, 4.9, 43.38], [-10.48, 8.85, 42.42], [-7.26, 4.76, 41.78], [-8.69, 6.58, 41.16], [-11.0, 6.36, 40.82], [-12.43, 8.18, 40.19], [-9.22, 4.08, 39.59], [-9.84, 8.02, 38.66], [-0.37, 8.61, 37.95], [-8.01, 5.83, 37.39], [-10.35, 5.49, 37.15], [-11.82, 7.21, 36.37], [-8.61, 3.34, 35.85], [-9.2, 7.21, 35.03], [-12.18, 7.59, 34.09], [-0.72, 6.0, 48.78], [-3.02, 5.77, 48.42], [-10.73, 2.84, 47.91], [-1.15, 3.41, 47.25], [-1.81, 7.4, 46.19], [-11.02, 3.21, 45.62], [-12.46, 5.02, 44.99], [-2.26, 4.81, 44.67], [-9.95, 1.86, 44.01], [-0.46, 2.52, 43.38], [-1.08, 6.48, 42.42], [-10.39, 2.38, 41.78], [-11.82, 4.2, 41.16], [-1.61, 3.98, 40.82], [-3.04, 5.8, 40.19], [-12.41, 1.69, 39.54], [-0.46, 5.6, 38.59], [-3.42, 6.28, 37.91], [-11.23, 3.31, 37.34], [-1.01, 3.01, 36.88], [-2.35, 4.86, 36.28], [-11.65, 0.67, 35.8], [-12.12, 4.67, 34.86], [-2.74, 5.31, 34.04], [-3.85, 3.62, 48.78], [-6.15, 3.39, 48.42], [-1.33, 0.46, 47.91], [-4.29, 1.03, 47.25], [-4.94, 5.02, 46.19], [-1.63, 0.84, 45.62], [-3.06, 2.64, 44.99], [-5.39, 2.44, 44.67], [-0.55, 8.99, 44.01], [-3.59, 0.14, 43.38], [-4.21, 4.1, 42.42], [-1.0, 0.0, 41.78], [-2.42, 1.82, 41.16], [-4.74, 1.61, 40.82], [-6.17, 3.43, 40.19], [-2.96, 8.84, 39.54], [-3.56, 3.27, 38.58], [-6.61, 4.04, 38.0], [-1.84, 0.85, 37.16], [-4.19, 0.89, 36.9], [-5.61, 2.78, 36.33], [-2.21, 7.84, 35.58], [-3.19, 2.49, 34.64], [-6.09, 3.36, 34.13]], "relaxed_positions_A": [[-5.22, 9.41, 7.22], [-7.31, 2.26, 7.44], [-7.31, 7.34, 8.71], [-5.22, 4.64, 8.8], [-5.22, 0.48, 9.55], [-7.31, 4.06, 10.21], [-7.31, 1.54, 10.37], [-5.22, 7.98, 11.11], [-5.22, 5.47, 11.15], [-7.3, 8.92, 11.95], [-7.31, 4.96, 12.53], [-5.22, 2.3, 12.61], [-5.22, 7.05, 14.18], [-7.31, 0.21, 14.26], [-7.31, 4.23, 14.88], [-5.22, 0.74, 15.62], [-5.22, 3.24, 15.66], [-7.31, 6.27, 16.5], [-7.31, 8.77, 16.55], [-5.22, 5.28, 17.28], [-5.22, 9.3, 17.9], [-7.31, 2.46, 17.99], [-7.31, 7.21, 19.55], [-5.22, 4.55, 19.64], [-5.22, 0.52, 20.26], [-7.31, 4.02, 20.99], [-7.31, 1.51, 21.04], [-5.22, 8.0, 21.88], [-5.22, 5.49, 21.92], [-7.31, 8.99, 22.66], [-7.31, 4.96, 23.28], [-5.22, 2.3, 23.36], [-5.22, 7.05, 24.93], [-7.31, 0.21, 25.01], [-7.31, 4.23, 25.64], [-5.22, 0.74, 26.37], [-5.22, 3.24, 26.41], [-7.31, 6.27, 27.25], [-7.31, 8.77, 27.3], [-5.22, 5.28, 28.03], [-5.15, 9.34, 28.67], [-7.33, 2.59, 28.77], [-7.2, 7.1, 30.24], [-5.22, 4.53, 30.42], [-4.96, 0.81, 30.9], [-8.04, 2.58, 33.24], [-7.21, 1.11, 31.53], [-5.68, 7.57, 33.26], [-4.6, 4.49, 32.84], [-8.04, 8.9, 32.89], [-1.05, 9.41, 7.22], [-3.13, 2.26, 7.44], [-3.13, 7.34, 8.71], [-1.04, 4.64, 8.8], [-1.04, 0.48, 9.55], [-3.13, 4.06, 10.21], [-3.13, 1.54, 10.37], [-1.04, 7.98, 11.11], [-1.04, 5.47, 11.15], [-3.13, 8.92, 11.95], [-3.13, 4.96, 12.53], [-1.04, 2.3, 12.61], [-1.04, 7.05, 14.18], [-3.13, 0.21, 14.26], [-3.13, 4.23, 14.88], [-1.04, 0.74, 15.62], [-1.04, 3.24, 15.66], [-3.13, 6.27, 16.5], [-3.13, 8.77, 16.55], [-1.04, 5.28, 17.28], [-1.04, 9.3, 17.9], [-3.13, 2.46, 17.99], [-3.13, 7.21, 19.55], [-1.04, 4.55, 19.64], [-1.04, 0.52, 20.26], [-3.13, 4.02, 20.99], [-3.13, 1.51, 21.04], [-1.04, 8.0, 21.88], [-1.04, 5.49, 21.92], [-3.13, 8.99, 22.66], [-3.13, 4.96, 23.28], [-1.04, 2.3, 23.36], [-1.04, 7.05, 24.93], [-3.13, 0.21, 25.01], [-3.13, 4.23, 25.64], [-1.04, 0.74, 26.37], [-1.04, 3.24, 26.41], [-3.13, 6.27, 27.25], [-3.13, 8.77, 27.3], [-1.04, 5.28, 28.03], [-1.1, 9.33, 28.68], [-3.11, 2.58, 28.79], [-3.26, 7.02, 30.29], [-0.95, 4.64, 30.37], [-1.1, 0.59, 31.03], [-2.12, 4.05, 32.34], [-3.05, 1.75, 32.0], [-1.72, 8.35, 32.63], [-0.87, 6.11, 32.94], [-3.94, 9.15, 32.95], [-9.4, 9.41, 7.22], [-11.48, 2.26, 7.44], [-11.49, 7.34, 8.71], [-9.39, 4.64, 8.8], [-9.39, 0.48, 9.55], [-11.48, 4.06, 10.21], [-11.48, 1.54, 10.37], [-9.39, 7.98, 11.11], [-9.39, 5.47, 11.15], [-11.48, 8.92, 11.95], [-11.48, 4.96, 12.53], [-9.39, 2.3, 12.61], [-9.39, 7.05, 14.18], [-11.48, 0.21, 14.26], [-11.48, 4.23, 14.88], [-9.39, 0.74, 15.62], [-9.39, 3.24, 15.66], [-11.48, 6.27, 16.5], [-11.48, 8.77, 16.55], [-9.39, 5.28, 17.28], [-9.39, 9.3, 17.9], [-11.48, 2.46, 17.99], [-11.48, 7.21, 19.55], [-9.39, 4.55, 19.64], [-9.39, 0.52, 20.26], [-11.48, 4.02, 20.99], [-11.48, 1.51, 21.04], [-9.39, 8.0, 21.88], [-9.39, 5.49, 21.92], [-11.48, 8.99, 22.66], [-11.48, 4.96, 23.28], [-9.39, 2.3, 23.36], [-9.39, 7.05, 24.93], [-11.48, 0.21, 25.01], [-11.48, 4.23, 25.64], [-9.39, 0.74, 26.37], [-9.39, 3.24, 26.41], [-11.48, 6.27, 27.25], [-11.48, 8.77, 27.3], [-9.39, 5.28, 28.03], [-9.41, 9.32, 28.67], [-11.49, 2.45, 28.76], [-11.59, 7.28, 30.27], [-9.49, 4.42, 30.34], [-9.53, 0.71, 31.01], [-11.59, 4.08, 31.86], [-11.59, 1.48, 31.93], [-9.36, 7.03, 32.35], [-9.48, 4.61, 33.06], [-10.65, 9.13, 33.2], [-6.96, 1.21, 48.83], [-9.26, 0.98, 48.47], [-4.44, 7.56, 47.95], [-7.39, 8.13, 47.3], [-8.05, 2.61, 46.24], [-4.74, 7.94, 45.67], [-6.17, 0.23, 45.04], [-8.5, 0.03, 44.71], [-3.66, 6.59, 44.05], [-6.7, 7.24, 43.43], [-7.32, 1.69, 42.47], [-4.11, 7.1, 41.83], [-5.53, 8.92, 41.2], [-7.85, 8.71, 40.87], [-9.27, 1.02, 40.24], [-6.04, 6.49, 39.58], [-6.65, 0.91, 38.67], [-9.76, 1.58, 38.06], [-4.79, 8.1, 37.29], [-7.13, 7.96, 37.07], [-8.64, 0.21, 36.57], [-5.32, 5.69, 35.67], [-6.21, 0.31, 34.88], [-9.1, 0.82, 34.41], [-10.09, 8.34, 48.83], [-12.39, 8.11, 48.47], [-7.57, 5.18, 47.95], [-10.52, 5.75, 47.3], [-11.18, 0.23, 46.24], [-7.87, 5.56, 45.67], [-9.3, 7.36, 45.04], [-11.63, 7.16, 44.71], [-6.79, 4.21, 44.05], [-9.83, 4.86, 43.43], [-10.45, 8.82, 42.47], [-7.24, 4.73, 41.83], [-8.66, 6.55, 41.2], [-10.98, 6.33, 40.87], [-12.41, 8.15, 40.24], [-9.2, 4.08, 39.62], [-9.79, 7.98, 38.7], [-0.32, 8.6, 38.01], [-7.95, 5.78, 37.37], [-10.28, 5.46, 37.13], [-11.75, 7.2, 36.45], [-8.53, 3.26, 35.91], [-9.17, 7.23, 35.04], [-12.09, 7.62, 34.19], [-0.7, 5.97, 48.83], [-3.0, 5.73, 48.47], [-10.7, 2.81, 47.95], [-1.13, 3.38, 47.3], [-1.79, 7.37, 46.24], [-11.0, 3.18, 45.67], [-12.43, 4.98, 45.04], [-2.23, 4.78, 44.71], [-9.92, 1.83, 44.05], [-0.44, 2.49, 43.43], [-1.06, 6.45, 42.47], [-10.37, 2.35, 41.83], [-11.79, 4.17, 41.2], [-1.59, 3.95, 40.87], [-3.01, 5.77, 40.24], [-12.41, 1.69, 39.55], [-0.4, 5.56, 38.64], [-3.42, 6.25, 37.95], [-11.19, 3.3, 37.36], [-0.96, 3.0, 36.91], [-2.33, 4.86, 36.37], [-11.59, 0.63, 35.87], [-12.1, 4.66, 34.89], [-2.76, 5.37, 34.14], [-3.83, 3.59, 48.83], [-6.13, 3.36, 48.47], [-1.31, 0.43, 47.95], [-4.26, 1.0, 47.3], [-4.92, 4.99, 46.24], [-1.61, 0.8, 45.67], [-3.04, 2.61, 45.04], [-5.37, 2.4, 44.71], [-0.53, 8.96, 44.05], [-3.57, 0.11, 43.43], [-4.19, 4.07, 42.47], [-0.97, -0.03, 41.83], [-2.4, 1.79, 41.2], [-4.72, 1.58, 40.87], [-6.14, 3.4, 40.24], [-2.96, 8.83, 39.54], [-3.52, 3.22, 38.63], [-6.57, 4.0, 38.04], [-1.79, 0.84, 37.22], [-4.14, 0.82, 36.94], [-5.56, 2.72, 36.39], [-2.14, 7.81, 35.71], [-3.15, 2.5, 34.75], [-6.05, 3.24, 34.17]], "largest_force_eV_per_A": 0.026}, "notes_on_the_results": {"warnings": ["The joined cell has rearranged, moving an atom of Cu in BaCu₂Se₂ by 2.2 Å, and another search could end elsewhere.", "The crystals have begun to react or mix, and the values include that. These atoms have lost at least half of their shortest bonds to their own crystal, and are bonded to the other: 1 Se of BaCu₂Se₂ (from Cu to Y) and 1 Cu of BaCu₂Se₂ (from Cu to Si).", "Alone, the slab of BaCu₂Se₂ has rearranged, moving an atom of Cu by 2.4 Å. Its bare levels are that slab's, and the work is measured against it."]}, "run_times": ["structure search with the learned potential PET-MAD and D3 (246 atoms): 1,180 s on 16 vCPUs (AMD EPYC).", "r²SCAN+rVV10 potentials and edges of a bulk crystal in our DFT code (20 atoms): 10 s on 16 vCPUs (AMD EPYC).", "HSE06 band edges of a bulk crystal in our DFT code (20 atoms): 23 s on 60 vCPUs (AMD EPYC).", "r²SCAN+rVV10 relaxation of a slab in our DFT code, 7 runs (96 to 246 atoms): 51 to 3,310 s each on 16 vCPUs (AMD EPYC, Intel Xeon).", "r²SCAN+rVV10 single point of a slab in our DFT code, 5 runs (150 to 246 atoms): 271 to 848 s each on 60 vCPUs (Intel Xeon).", "r²SCAN+rVV10 single point of a slab in our DFT code, 2 runs (96 atoms): 108 to 111 s each on 16 vCPUs (AMD EPYC, Intel Xeon)."]}